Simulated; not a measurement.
{"material": "R32 Ni₃S₂(10-11) on Cmc2₁ SrBi₂Ta₂O₉(100)", "family": "metals on semiconductors and insulators", "design": {"substrate": "SrBi2Ta2O9", "film": "Ni3S2", "fit": 1}, "method": "One abrupt interface between two stoichiometric slabs in vacuum, at 0 K, with the film strained to the substrate. Indices are on the axes of each space group's standard setting. Each crystal was relaxed beforehand in r²SCAN+rVV10 in VASP. The learned potential PET-MAD ranked its faces and endings, and with D3 chose the arrangement, and but for magnetic metals and some other magnets set the film's thinning and inner displacements and each slab's far face, which DFT holds as they are. r²SCAN+rVV10 in our DFT code (PAW, 480 eV, dipole correction) relaxed up to 6 Å on each side of the interface, and the same atoms of each slab alone, for up to three pairs of endings. The values are those of the pair with the highest work of separation less the cost of its two cuts, which is the potential's less what the bare slabs gain in DFT. Band edges are those of the unstrained bulk crystals in HSE06, plus any spin–orbit shift from r²SCAN in VASP, lined up by the atoms' potentials in each slab's middle, and followed to the interface along any field there.", "check_against_measurements": {"summary": "The barriers were compared with published measurements on 249 pairs, whatever face was measured and with a pair's two barriers related by its measured gap, and were 0.45 eV off for electrons and 0.53 for holes (root mean square), with the largest misses on wide gaps. Their differences between two substrates under one metal beat predicting none, though for electrons only narrowly without the gaps of over 5 eV, but those between two metals on one substrate didn't: they were 0.44 eV off against 0.38, though 70% of those measured at 0.2 eV or more had the right sign. The works were compared with those of 62 pairs, mostly from liquid drops on ceramics or glass and then raised by 28% (the median by which the solid metals' calculated surface energies exceed their liquids' measured surface tensions), and were 0.76 J/m² too high on average, most of all on nitrides, SiC and diamond, and their differences were worse than predicting none (1.04 against 0.54 J/m²). The dipole is unchecked. Where two metals' barriers were calculated to differ by 0.65 eV or more, the measured difference was typically a third of that, so a ranking of metals is the calculation's, and may not hold in real contacts. The 25 electron barriers that were calculated at 0.6 eV or less, with 1.5 eV or more for holes, were 0.5 eV too low on average. About a fifth of the library was added after this comparison: most of its magnets, ordered alloys and semimetals, every crystal of over 24 atoms, and those with Pr, Nd or a noble gas. Eleven electron barriers with those metals, seven of them Cr's, were then 0.77 eV off, or 0.43 without Cr on BN, which was 2.2 eV too low. Three more were stopped unfinished.", "properties": {"electron barrier": {"bar": "missed, with an error in a change of substrate of 0.63 eV, against a bar of 0.40 and 1.31 for predicting no change", "least_change_taken_as_resolved": "0.65 eV"}, "hole barrier": {"bar": "missed, with an error in a change of substrate of 0.80 eV, against a bar of 0.40 and 1.71 for predicting no change", "least_change_taken_as_resolved": "0.8 eV"}}, "failed": {"a barrier's change between two metals on one substrate": "an error of 0.44 eV, against a bar of 0.40 and 0.38 for predicting no change", "work of separation": "an error in a change of 1.04 J/m², against a bar of 0.45 and 0.54 for predicting no change"}}, "known_limit": "Against measurements of liquid metals on crystals with a gap, this method's works of separation did worse than predicting no change. They are those of ideal, clean faces, and can be many times the measured ones, above all on diamond, SiC and nitrides. Our DFT code often warns that a k-mesh, which is shifted off Γ, lacks the crystal's symmetry. For 107 bulk crystals with that warning, the HSE06 gaps were within 0.1 eV of VASP's. Its effect on the slabs is untested.", "warnings": ["Only those faces of SrBi₂Ta₂O₉ that have small cells were tried, so it may have one of lower energy.", "Nothing tests how far the two crystals would react in time, or whether this interface could be grown. Other faces, endings or oxygen contents can give very different values."], "caution": "Some of these results are doubtful; see the notes after them.", "substrate": {"formula": "SrBi2Ta2O9", "space_group": "Cmc2_1", "lattice_lengths_A": [24.755, 5.533, 5.518], "face": "(100)", "cells_in_the_ending": 1, "outer_planes_before_relaxing": "O₂, Bi₂ at 1.3 Å, O₂ at 2.3 Å (the cut goes through a plane of O₄, and leaves it partly filled, with O₂)", "on_the_relaxed_bare_face": "each element's outermost atom lies at a depth of 0.0 Å for O, 0.3 Å for Bi, 4.2 Å for Ta and 6.3 Å for Sr", "hse06_gap_eV": 3.74, "r2scan_rvv10_gap_without_spin_orbit_coupling_eV": 2.9, "spin_orbit_coupling_included": true, "bare_ionisation_energy_eV": 5.76, "bare_electron_affinity_eV": 2.02}, "film": {"formula": "Ni3S2", "space_group": "R32", "lattice_lengths_A": [5.659, 5.659, 7.032], "face": "(10-11)", "cells_in_the_ending": 1, "outer_planes_before_relaxing": "NiS, Ni at 1.0 Å, NiS at 2.0 Å", "on_the_relaxed_bare_face": "each element's outermost atom lies at a depth of 0.0 Å for S and 0.2 Å for Ni", "note": "The lattice lengths are the unstrained crystal's, and the bare levels the strained film's.", "bare_work_function_eV": 4.75}, "fit": "2 cells of Ni₃S₂(10-11) on 1 of SrBi₂Ta₂O₉(100), with [1-210] along [001], in 30.5 Å² and 86 atoms; the film is strained by −2.5% and −3.2% in the plane and +3.1% along its normal", "values": {"electron_barrier_eV": 0.41, "hole_barrier_eV": 3.32, "work_of_separation_J_per_m2": 0.84, "shortest_distance_across_A": 1.97, "interface_dipole_eV": 2.31}, "standard_errors": {}, "definitions": {"electron_barrier_eV": "The substrate's conduction edge less the Fermi level.", "hole_barrier_eV": "The Fermi level less the substrate's valence edge.", "work_of_separation_J_per_m2": "The energy to part the interface into two relaxed slabs, with the film still strained.", "shortest_distance_across_A": "The shortest distance between an atom of the substrate and one of the film.", "interface_dipole_eV": "How far joining raises the film's levels against the substrate's, from where a common vacuum level puts them."}, "search": ["the learned potential PET-MAD, with D3's dispersion, relaxed 32 placings, and has a work of separation of 0.96 J/m² for this one", "SrBi₂Ta₂O₉ ends, before relaxing and in one cell of its face, in O₂, Bi₂ at 1.3 Å, O₂ at 2.3 Å (the cut goes through a plane of O₄, and leaves it partly filled, with O₂)", "Ni₃S₂ ends, before relaxing and in one cell of its face, in NiS, Ni at 1.0 Å, NiS at 2.0 Å", "Ni₃S₂ is chiral, and the search may have laid it in either hand"], "other_endings": [], "bonding": "shortest distance across 1.97 Å (Ni–O, the film's atom first); contacts within 1.17 times their covalent radii and 0.7 Å of both atoms' shortest: Ni–O 6.6 per nm² at 1.97–2.05 Å, S–Bi 3.3 per nm² at 2.94 Å", "structure": {"cell_A": [[5.518, 0.0, 0.0], [0.0, 5.533, 0.0], [0.0, 0.0, 50.4]], "symbols": "O O Bi Bi O O Ta Ta O O O O Sr Sr O O O O O O Ta Ta O O Bi Bi O O O O Bi Bi O O Ta Ta O O O O Sr Sr O O O O Ta Ta O O O O Bi Bi O O Ni S Ni S Ni Ni S Ni S Ni Ni S Ni S Ni Ni S Ni S Ni Ni S Ni S Ni Ni S Ni S Ni", "substrate_atoms": 56, "positions_from_the_learned_potential_A": [[1.39, 0.34, 6.73], [4.15, 5.21, 6.73], [5.3, 0.95, 7.84], [2.54, 4.6, 7.83], [2.87, 0.78, 9.14], [0.11, 4.76, 9.14], [2.83, 1.35, 10.95], [0.07, 4.18, 10.94], [4.29, 2.71, 10.88], [1.53, 2.82, 10.89], [1.44, 0.04, 11.4], [4.2, 5.49, 11.4], [2.79, 4.14, 13.02], [0.03, 1.39, 13.02], [0.13, 3.92, 13.02], [2.89, 1.61, 13.02], [4.17, 5.45, 14.73], [1.41, 0.08, 14.73], [1.6, 2.88, 15.12], [4.36, 2.65, 15.12], [0.07, 4.16, 15.12], [2.83, 1.37, 15.12], [0.15, 4.5, 16.97], [2.91, 1.03, 16.97], [2.55, 4.32, 17.97], [5.3, 1.22, 17.97], [1.3, 2.82, 19.18], [4.06, 2.71, 19.18], [4.06, 5.48, 19.24], [1.3, 0.05, 19.24], [5.3, 3.98, 20.45], [2.55, 1.55, 20.45], [2.91, 3.8, 21.45], [0.15, 1.73, 21.45], [2.83, 4.14, 23.3], [0.07, 1.39, 23.3], [4.36, 5.42, 23.3], [1.6, 0.12, 23.3], [1.41, 2.85, 23.69], [4.17, 2.68, 23.69], [2.79, 1.37, 25.4], [0.03, 4.16, 25.4], [0.13, 1.16, 25.4], [2.89, 4.38, 25.4], [4.22, 2.73, 26.98], [1.45, 2.8, 26.99], [0.06, 1.42, 27.46], [2.82, 4.12, 27.44], [1.52, 0.05, 27.58], [4.28, 5.49, 27.58], [0.14, 2.1, 29.24], [2.93, 3.42, 29.21], [2.16, 1.81, 30.55], [4.91, 3.83, 30.57], [4.08, 2.12, 31.51], [1.4, 3.62, 31.37], [1.88, 2.61, 43.52], [3.88, 1.84, 43.67], [5.21, 3.24, 42.61], [3.86, 4.64, 41.54], [4.52, 1.22, 41.5], [1.77, 2.52, 39.51], [3.84, 1.83, 39.49], [5.19, 3.2, 38.45], [3.85, 4.58, 37.39], [4.53, 1.12, 37.4], [1.75, 2.41, 35.41], [3.83, 1.77, 35.38], [5.16, 3.14, 34.34], [3.84, 4.56, 33.28], [1.76, 3.74, 33.28], [4.64, 5.38, 43.52], [1.12, 4.6, 43.67], [2.45, 0.48, 42.61], [1.1, 1.87, 41.54], [1.76, 3.98, 41.5], [4.53, 5.28, 39.51], [1.08, 4.6, 39.49], [2.43, 0.43, 38.45], [1.08, 1.8, 37.43], [1.78, 3.88, 37.4], [4.55, 5.25, 35.34], [1.1, 4.49, 35.35], [2.42, 0.34, 34.32], [1.05, 1.66, 33.38], [4.48, 1.12, 33.21]], "relaxed_positions_A": [[1.39, 0.34, 6.73], [4.15, 5.21, 6.73], [5.3, 0.95, 7.84], [2.54, 4.6, 7.83], [2.87, 0.78, 9.14], [0.11, 4.76, 9.14], [2.83, 1.35, 10.95], [0.07, 4.18, 10.94], [4.29, 2.71, 10.88], [1.53, 2.82, 10.89], [1.44, 0.04, 11.4], [4.2, 5.49, 11.4], [2.79, 4.14, 13.02], [0.03, 1.39, 13.02], [0.13, 3.92, 13.02], [2.89, 1.61, 13.02], [4.17, 5.45, 14.73], [1.41, 0.08, 14.73], [1.6, 2.88, 15.12], [4.36, 2.65, 15.12], [0.07, 4.16, 15.12], [2.83, 1.37, 15.12], [0.15, 4.5, 16.97], [2.91, 1.03, 16.97], [2.55, 4.32, 17.97], [5.3, 1.22, 17.97], [1.3, 2.82, 19.18], [4.06, 2.71, 19.18], [4.06, 5.48, 19.24], [1.3, 0.05, 19.24], [5.3, 3.98, 20.45], [2.55, 1.55, 20.45], [2.91, 3.8, 21.45], [0.15, 1.73, 21.45], [2.83, 4.14, 23.3], [0.07, 1.39, 23.3], [4.36, 5.42, 23.3], [1.6, 0.12, 23.3], [1.41, 2.85, 23.69], [4.17, 2.68, 23.69], [2.79, 1.37, 25.4], [0.03, 4.16, 25.4], [0.13, 1.16, 25.4], [2.89, 4.38, 25.4], [4.21, 2.73, 26.98], [1.45, 2.81, 26.99], [0.06, 1.43, 27.48], [2.82, 4.12, 27.46], [1.52, 0.05, 27.57], [4.28, 5.48, 27.58], [0.15, 2.1, 29.25], [2.91, 3.42, 29.22], [2.17, 1.8, 30.64], [4.92, 3.84, 30.58], [4.1, 2.13, 31.52], [1.41, 3.66, 31.38], [1.93, 2.57, 43.53], [3.92, 1.8, 43.68], [5.26, 3.21, 42.62], [3.91, 4.6, 41.55], [4.57, 1.18, 41.51], [1.82, 2.48, 39.52], [3.89, 1.8, 39.5], [5.24, 3.16, 38.46], [3.9, 4.54, 37.41], [4.57, 1.09, 37.4], [1.8, 2.41, 35.41], [3.88, 1.77, 35.39], [5.21, 3.16, 34.36], [3.89, 4.56, 33.28], [1.81, 3.73, 33.31], [4.69, 5.34, 43.53], [1.17, 4.57, 43.68], [2.5, 0.44, 42.62], [1.15, 1.83, 41.55], [1.81, 3.95, 41.51], [4.58, 5.25, 39.52], [1.13, 4.56, 39.5], [2.48, 0.4, 38.46], [1.13, 1.76, 37.44], [1.82, 3.85, 37.4], [4.58, 5.24, 35.39], [1.14, 4.49, 35.37], [2.46, 0.33, 34.35], [1.08, 1.65, 33.36], [4.51, 1.11, 33.25]], "largest_force_eV_per_A": 0.025}, "notes_on_the_results": {"warnings": ["SrBi₂Ta₂O₉'s bare levels, and so the dipole, are those of its partly filled plane, and may be far from a real surface's. So may the line-up, where the crystals hardly bond.", "Alone, the slab of SrBi₂Ta₂O₉ has rearranged, moving an atom of Bi by 2.7 Å. Its bare levels are that slab's, and the work is measured against it."]}, "run_times": ["structure search with the learned potential PET-MAD and D3 (86 atoms): 187 s on 16 vCPUs (Intel Xeon).", "r²SCAN+rVV10 potentials and edges of a bulk crystal in our DFT code (28 atoms): 16 s on 16 vCPUs (AMD EPYC).", "HSE06 band edges of a bulk crystal in our DFT code (28 atoms): 33 s on 60 vCPUs (AMD EPYC).", "r²SCAN+rVV10 relaxation of a slab in our DFT code, 3 runs (30 to 86 atoms): 37 to 848 s each on 16 vCPUs (Intel Xeon).", "r²SCAN+rVV10 single point of a slab in our DFT code, 3 runs (30 to 86 atoms): 37 to 321 s each on 16 vCPUs (Intel Xeon)."]}